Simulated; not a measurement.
{"property": "local vibrational modes of a defect", "host": "α-Al₂O₃", "formula": "Al2O3", "defect": "C on a site of O paired with Zr on a site of Al", "symbol": "C_O–Zr_Al", "charge": "+1", "space_group_of_the_host": "R-3c", "series": ["Local modes of C on a site of O paired with another defect, in α-Al₂O₃", "Local modes of C_O–Zr_Al in α-Al₂O₃, by charge", "Local modes of C_O–Zr_Al(+1) across hosts"], "method": "Every value is calculated by DFT, and not measured, in the plane-wave PAW program VASP 6.6.1, and is in the meta-GGA r²SCAN unless it's under another method's name. The cell has 190 sites, on the lattice of r²SCAN in our DFT code, with one mean-value k-point, a cutoff of 500 eV and the PAW files Al, C_GW_new, O_GW_new and Zr_sv_GW. Its charge has a uniform background, and its forces no correction for that. Each run began with a rough one in PBEsol, from neutral atoms, whose mismatch in charge can set off a BRMIX warning there. The form and spin that it starts from were the lowest at this charge in HSE06, in a search of many sites, shapes and spins in our DFT code, on an earlier build, in which this charge is stable for some Fermi levels. That leaves out states whose carrier spreads into the host's bands. Such a search misses a lower form in about 4% of cases. r²SCAN relaxed that start, and moved the light atom (C#1) by ±0.02 Å along three axes. The other force constants began as the perfect supercell's in r²SCAN, with guessed springs for new bonds. Those that a local mode needs were then calculated, by further moves along it, until at least 95% of it lay along calculated moves. That analysis is by our own code. To compare methods, r²SCAN, the screened hybrid HSE06 and the GGAs PBEsol and RPBE were each set to relax the defect in a cell of 80 sites with one k-point, and to move it there along the highest of those modes, up to three (only the highest of a degenerate set), allowing for a small change in their shape. All keep that one lattice. Each method's own would change its values. There is no dispersion term, spin–orbit coupling, temperature or zero-point expansion of the lattice.", "lab_check": "For modes of heavier atoms, r²SCAN passed a check against 45 measured lines in semiconductors, with none in an oxide. It found no mode for one. Its harmonic values of the rest were 2.0% off on average and 9% at worst, and its changes between defects in one host were 8% off, with the right sign in 269 of the 270 that were over 3%. HSE06 was about 2% off, and PBEsol and RPBE 3 to 4% too low. Over both H and heavier atoms, 45 isotope shifts were 4.6% off. Most of the measured lines were read in abstracts, reviews and tables, and no mode in a gap of the host's bands was among them.", "known_error": "Most defects' modes in such crystals differ by under 3% between this cell and a smaller one. But among those for which the smaller was given up, as here, they differed by up to 15%, and no cell larger than this one was tried. Harder PAW files at 950 eV changed 115 defects' modes by 0.5% on average and 7% at most. Moving every atom changed three defects' by at most 0.2%. A mode near a band's edge can count as local in one cell and not in another, and one can be missed if it's weakly localised, above all in a gap, or if it lies mostly on a displaced neighbour. Under 1,000 cm⁻¹ HSE06's values, which come from its forces, are now and then rough. ", "definitions": "A local mode here lies outside the perfect crystal's phonon bands (over 1% above their top, or in a gap and 2.5% clear of them), and has at least 30% of its kinetic energy on the light atoms and their neighbours. The defect's other atoms may have modes of their own, which are given apart, and only where they were calculated and lie over 2% above the bands. The point group is that of the atoms within about 3 Å of the defect, to 0.05 Å. Modes that it makes degenerate are given as one, at their mean, since the cell's shape and its k-points can split them, and can lower the point group too. Wavenumbers are harmonic unless they're called anharmonic, and are for each element's commonest isotope. Whether a mode shows in infrared absorption or Raman scattering isn't calculated. A light atom's force constants and own wavenumbers are with every other atom held, along its three principal axes, and aren't lines of a spectrum. Its quartiles are those of the wavenumbers among which its kinetic energy along that axis is shared once all atoms move. Inside the host's bands these are rough, since they rest mostly on the perfect crystal's force constants, and are no sharp lines. A small v is a vacancy.", "notes": ["A smaller cell, of 80 sites, was tried first and given up. A light atom's bond came out 1.1% off the search's."], "structure_in_r²SCAN": {"shape": "One C lies 0.45 Å from a 4-fold site of O, with 1 O at 1.71 Å, 3 Al at 1.97 to 2.03 Å and 1 Zr at 2.16 Å. One Zr lies on a 6-fold site of Al, with 5 O at 1.98 to 2.22 Å and 1 C at 2.16 Å. Those two atoms are 2.16 Å apart. Of the host's other atoms, these have drawn apart: Al–O from 1.97 to 2.71 Å.", "point_group": "C1", "atoms_Å": {"C#1": "0.000 0.000 0.000", "O#2": "-0.548 -0.847 1.380", "Al#3": "-1.574 0.307 -1.148", "Al#4": "1.267 -1.083 1.061", "Al#5": "0.977 1.671 0.597", "Zr#6": "0.880 -1.062 -1.669"}, "largest_force_left_eV/Å": 0.007}, "electrons_in_r²SCAN": {"net_spin_μB": 0, "least_gap_within_one_spin_at_the_k_point_eV": 3.3, "energies_of_other_net_spins_above_it_unrelaxed_with_80_sites_and_one_k_point_eV": {"2 μB": 2.48}}, "top_of_the_host's_phonon_bands_in_r²SCAN": "877 cm⁻¹, from the force constants of a perfect cell of 190 sites. Those lack the long-range field of the longest longitudinal optical waves, which may lie higher, or in a gap. Without that field a gap among the optical bands can also close, and a mode in it then isn't listed.", "local_modes": [{"r²SCAN_wavenumber_cm⁻¹": 902, "degeneracy": 1, "lies": "3% above the host's phonon bands, but so near them that the longest longitudinal optical waves, which the cell lacks, may reach it", "shares_of_its_kinetic_energy": {"C#1": 0.53, "Al#4": 0.09, "Al#3": 0.06}, "moves_for_a_longest_of_1": {"C#1": "0.75 -0.16 0.64", "O#2": "0.10 -0.03 -0.07", "Al#3": "-0.19 0.03 -0.11", "Al#4": "-0.19 0.17 -0.07", "Al#5": "-0.05 -0.01 -0.03"}, "changes_of_bonds_with_those_moves": {"C#1–O#2": -0.43, "C#1–Al#3": 1.21, "C#1–Al#4": -1.17, "C#1–Al#5": -0.46, "C#1–Zr#6": 0.12}, "direction_of_C#1's_move": "50° from the c axis", "isotopes_in_r²SCAN": [{"change": "¹³C in place of ¹²C at C#1", "wavenumber_cm⁻¹": 886, "shift_cm⁻¹": -15.3}], "by_method_with_80_sites_and_one_k_point_cm⁻¹": {"r²SCAN": 931, "HSE06": 935, "PBEsol": 923, "RPBE": 929}, "methods'_range_as_%_of_their_mean": 1.3}], "light_atoms_in_r²SCAN": [{"atom": "C#1", "neighbours_Å": {"O#2": 1.709, "Al#3": 1.972, "Al#4": 1.975, "Al#5": 2.026, "Zr#6": 2.165}, "principal_axes": [{"axis": "0.73 -0.05 0.68", "force_constant_eV/Å²": 29.6, "own_wavenumber_cm⁻¹": 819, "quartiles_cm⁻¹": [800, 900, 900]}, {"axis": "-0.44 0.73 0.52", "force_constant_eV/Å²": 23.3, "own_wavenumber_cm⁻¹": 726, "quartiles_cm⁻¹": [670, 760, 810]}, {"axis": "-0.52 -0.68 0.51", "force_constant_eV/Å²": 14.2, "own_wavenumber_cm⁻¹": 567, "quartiles_cm⁻¹": [480, 600, 650]}]}], "bonds_by_method_with_80_sites_and_one_k_point_Å": {"C#1–O#2": {"r²SCAN": 1.72, "HSE06": 1.649, "PBEsol": 1.641, "RPBE": 1.698}}, "host_crystal": {"primitive_cell_Å": ["-4.7596 0.0000 0.0000", "2.3798 -4.1219 0.0000", "-2.3798 1.3740 4.3321"], "supercell_matrices": {"190 sites": [[-2, -3, -1], [0, 2, -1], [3, 0, -1]], "80 sites": [[-2, -2, 0], [-2, 0, 0], [0, 0, -2]]}}, "run_times": ["r²SCAN relaxation, force constants and local modes, in VASP, in the small cell (80 atoms): 1,218 s on 16 vCPUs (AMD EPYC).", "r²SCAN relaxation, force constants and local modes, in VASP, in the main cell (190 atoms): 3,910 s on 16 vCPUs (Intel Xeon).", "r²SCAN relaxation and displacements, in VASP, in the small cell (80 atoms): 528 s on 16 vCPUs (Intel Xeon).", "HSE06 relaxation and displacements, in VASP, in the small cell (80 atoms): 2,116 s on 16 vCPUs (AMD EPYC).", "PBEsol relaxation and displacements, in VASP, in the small cell (80 atoms): 255 s on 16 vCPUs (AMD EPYC).", "RPBE relaxation and displacements, in VASP, in the small cell (80 atoms): 244 s on 16 vCPUs (AMD EPYC).", "r²SCAN single point at another spin, in VASP, in the small cell (80 atoms): 99 s on 16 vCPUs (Intel Xeon)."]}